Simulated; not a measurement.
{"property": "cleavage with guests", "host": "Al", "host_structure": "fcc", "plane": "(1 1 1)", "guest": "Os on Al sites", "coverage": "3.63 per nm², which is 1 in 4 of the plane's own cells", "series": ["The cleavage of fcc Al on (1 1 1), with guests on Al sites, 1 in 4 cells", "The cleavage of fcc Al on (1 1 1), with Os on Al sites"], "definition": "The guests lie in an ordered sheet at the cut. The work of separation is the energy to part the crystal at a cut, per unit area, and so is the sum of the two new faces' energies. The rigid one moves the two sides apart with no atom relaxed, and the traction is its slope with the opening. The relaxed work's change for each guest is the guest's energy on the new face less that in the crystal, which is the segregation energy in Rice and Wang's theory of embrittlement. A negative one weakens the crystal. The number of guests is fixed, as in a fast fracture, and every cell is neutral. The relaxed work takes them from their lowest form in the crystal to their lowest on a face, and the rigid one parts the crystal as it has relaxed around them. The rigid values are those of one cut. The cut one layer further along, or one that leaves the guests on the other half, can be weaker. Other defects of the same atoms in the crystal, such as an interstitial guest beside a vacancy, weren't searched, and may be lower. The z axis is the plane's normal, so a slab's upper face is (1 1 1).", "method": "r²SCAN in VASP 6.6.1 (a patched build), on 28 sites that are 16.1 Å thick, in a cell of 5.64 × 5.64 Å at 60°, with about 12.5 Å of vacuum once they're apart. The learned potential PET-MAD ranked the plane's cuts, of which r²SCAN's lowest was taken, and searched the clean faces for a reconstruction in this cell. It then relaxed the guest from the faces' outermost Al sites, and from each sort of Al site in the crystal, in 22 relaxations. r²SCAN relaxed the lowest forms, and every value and structure here is DFT's. In the crystal the plane's lattice and the cell's lean were held, and its height relaxed on the coarser mesh, so the traction at no opening isn't quite zero. Moments were tried with the guest in the crystal and on a face. Proposed forms in which a layer peels off, or a whole dense plane of a clean face slides onto other sites, were left out, since in a metastable crystal they begin another phase. The slab's middle, with 4 of its atoms, was held as in the crystal. The rest was relaxed on 48 k-points, and the energy is on 121 k-points, with Methfessel–Paxton smearing of 0.4 eV and, where its faces differ, a dipole correction. A relaxation had that only if the slab has a gap and its two vacuum levels differ by over 1 eV. The closed cell has the same points in the plane, and its cut was opened by lengthening its third vector, with fewer points along that as it opens, which can move the curve's tail by up to 3% of the work. All values are from plane waves to 600 eV and the PAW datasets Al and Os_sv_GW. Stresses were corrected for the basis's Pulay stress. The clean cells were run without spin. PBEsol, RPBE and r²SCAN+rVV10 repeated the key energies, and the traction at r²SCAN's peak, as single points on its structures, strained to their own lattices, but for r²SCAN+rVV10, which is on r²SCAN's. The other functionals had the starting moments of r²SCAN's magnetic states, and tried no others. Bader's charges are from critic2. Neighbours are listed out to 3.44 Å, or to 1.22 times the nearest one's distance if that is more, and gaps are those on the k-mesh. There is no spin–orbit coupling, zero-point motion or temperature.", "known_errors": "On the cases calculated so far, the main method missed its check against published measurements, most of them taken from abstracts or at second hand: against solutes' measured enthalpies of segregation to elements' surfaces, the sign was right in 63 of 69. The size was off by 85% (0.33 eV) at the median of 30, and typically 1.7 times the measured one, and the order was right in 87% of the pairs whose measurements differ by over 30%. In a few tests, a finer k-mesh, a thicker slab or single points in a second code, our DFT code, moved a guest's change in the relaxed work by about 0.01 eV, or under 1% of its cell's work. A harder search of 9 random cases moved none by over 0.01 eV. Those forms are included, but a face, or a guest on a site, may have a lower one too. The changes in the rigid work and the traction depend far more on the guest's form, and on how it lies to the cut: with N in AlN, two equally low forms give the first as 0.0 and −1.0 eV. ", "change_in_the_relaxed_work_eV_per_guest": {"r2SCAN": 0.48, "PBEsol": 0.56, "RPBE": 0.46, "r2SCAN+rVV10": 0.54}, "agreement_on_that_change": "The methods agree on the sign. They span 0.1 eV, or 20% of their mean size.", "change_in_the_relaxed_work_percent": {"r2SCAN": 14.8, "PBEsol": 16.4, "RPBE": 17.1, "r2SCAN+rVV10": 14.2}, "change_in_the_rigid_work_eV_per_guest": {"r2SCAN": 0.82, "PBEsol": 0.93, "RPBE": 0.8, "r2SCAN+rVV10": 0.88}, "change_in_the_peak_traction_percent": {"r2SCAN": 29.0, "PBEsol": 35.1, "RPBE": 33.7, "r2SCAN+rVV10": 29.0}, "agreement_on_the_traction's_change": "The methods agree on the sign. They span 6.1 percentage points, or 19% of their mean size.", "relaxed_work_of_separation_J_per_m2": {"with_guests": {"r2SCAN": 2.17, "PBEsol": 2.27, "RPBE": 1.773, "r2SCAN+rVV10": 2.52}, "clean": {"r2SCAN": 1.89, "PBEsol": 1.954, "RPBE": 1.514, "r2SCAN+rVV10": 2.2}}, "peak_traction_GPa": {"with_guests": {"r2SCAN": 17.6, "PBEsol": 16.4, "RPBE": 14.5, "r2SCAN+rVV10": 18.1}, "clean": {"r2SCAN": 13.6, "PBEsol": 12.1, "RPBE": 10.8, "r2SCAN+rVV10": 14.0}}, "cut": {"bonds_broken_in_the_cell": "12 Al–Al of 2.82 Å", "outermost_atoms": "4 Al on both faces", "gap_between_its_atomic_planes_ang": 2.3}, "perfect_crystal_r2SCAN": {"space_group": "Fm-3m (225)", "conventional_cell_to_which_the_indices_refer": {"a_ang": 3.988}, "atoms": [{"element": "Al", "neighbours_ang": "12 Al at 2.820", "bader_charge_e": 0.0}]}, "guest_in_the_crystal_r2SCAN": {"distance_from_the_cut's_middle_ang": 1.09, "neighbours_ang": "6 Al at 2.712, 6 Al at 2.820", "bader_charge_e": -4.21, "expansion_along_the_normal_on_the_coarser_mesh_ang": -0.21, "that_on_the_finer_mesh_estimated_from_its_remaining_stress_ang": -0.15, "starts_on_the_coarser_mesh": [{"start": "one of the search's", "ended": "as the one given"}], "structure": {"cell_ang": [[5.64, 0.0, 0.0], [2.82, 4.884, 0.0], [-2.82, -1.628, 15.909]], "atoms_ang": ["Al 1.410 0.814 1.146", "Al 2.828 1.633 3.359", "Al 4.230 2.442 5.658", "Al 5.637 3.254 7.964", "Al 7.050 4.070 10.248", "Al 8.472 4.891 12.594", "Al 2.832 3.249 1.042", "Al 4.230 4.061 3.359", "Al 5.637 4.887 5.672", "Al 7.050 5.703 7.964", "Al 8.468 6.508 10.277", "Al 9.870 7.313 12.594", "Al 11.280 8.141 14.772", "Al 4.230 0.828 1.042", "Al 5.632 1.633 3.359", "Al 7.050 2.438 5.672", "Al 8.464 3.254 7.964", "Al 9.870 4.080 10.277", "Al 11.268 4.891 12.594", "Al 12.690 5.699 14.772", "Al 5.628 3.249 1.042", "Al 7.050 4.070 3.388", "Al 8.464 4.887 5.672", "Al 9.870 5.699 7.978", "Al 11.272 6.508 10.277", "Al 12.690 7.327 12.490", "Al 14.100 8.141 14.772", "Os 9.870 5.699 14.772"]}}, "guest_on_a_face_r2SCAN": {"face": "upper", "height_over_the_host's_outermost_atom_ang": -0.31, "neighbours_ang": "3 Al at 2.545, 6 Al at 2.837", "bader_charge_e": -3.36, "work_function_eV": {"upper_face": 4.34, "lower_face": 4.05}, "starts_on_the_coarser_mesh": [{"start": "one of the search's", "ended": "as the one given"}], "structure": {"cell_ang": [[5.64, 0.0, 0.0], [2.82, 4.884, 0.0], [0.0, 0.0, 26.3]], "atoms_ang": ["Al 1.409 0.812 6.206", "Al 2.819 1.626 8.528", "Al 4.229 2.441 10.829", "Al 5.639 3.255 13.158", "Al 7.049 4.069 15.445", "Al 8.465 4.886 17.776", "Al 2.821 3.253 6.211", "Al 4.229 4.069 8.528", "Al 5.634 4.885 10.839", "Al 7.049 5.697 13.158", "Al 8.471 6.504 15.460", "Al 9.869 7.318 17.776", "Al 11.299 8.127 20.051", "Al 4.229 0.815 6.211", "Al 5.639 1.626 8.528", "Al 7.049 2.435 10.839", "Al 8.459 3.255 13.158", "Al 9.869 4.083 15.460", "Al 11.273 4.886 17.776", "Al 12.689 5.721 20.051", "Al 5.636 3.253 6.211", "Al 7.049 4.069 8.533", "Al 8.463 4.885 10.839", "Al 9.869 5.697 13.158", "Al 11.266 6.504 15.460", "Al 12.689 7.325 17.662", "Al 14.078 8.127 20.051", "Os 9.869 5.697 19.738"]}}, "clean_slab_r2SCAN": {"work_function_eV": 4.08, "largest_move_from_the_crystal's_sites_ang": 0.04}, "rigid_opening_with_guests_r2SCAN": {"columns": ["opening_ang", "energy_J_per_m2", "traction_GPa"], "rows": ["0 | 0.0 | -0.97", "0.25 | 0.192 | 13.9", "0.45 | 0.515 | 17.4", "0.51 | 0.62 | 17.6", "0.65 | 0.863 | 16.8", "0.9 | 1.244 | 13.4", "1.4 | 1.744 | 7.31", "2.2 | 2.126 | 2.96", "apart | 2.369 | –"]}, "rigid_opening_clean_r2SCAN": {"columns": ["opening_ang", "energy_J_per_m2", "traction_GPa"], "rows": ["0 | 0.0 | 0.33", "0.25 | 0.172 | 11.3", "0.45 | 0.427 | 13.6", "0.65 | 0.695 | 12.9", "0.9 | 0.986 | 10.3", "1.4 | 1.387 | 5.84", "2.2 | 1.692 | 2.41", "apart | 1.893 | –"]}, "run_times": ["r²SCAN relaxation of the crystal, in VASP (1 atoms): 97 s on 16 vCPUs (AMD EPYC).", "a search of cuts and their faces on the learned potential PET-MAD (7 atoms): 77 s on 16 vCPUs (AMD EPYC).", "r²SCAN relaxation of a slab, in VASP (7 atoms): 46 s on 16 vCPUs (AMD EPYC).", "r²SCAN relaxation of a slab, from a shake, in VASP (7 atoms): 198 s on 16 vCPUs (AMD EPYC).", "a search of faces in a wider cell on the learned potential PET-MAD (28 atoms): 206 s on 16 vCPUs (AMD EPYC).", "r²SCAN relaxation of a slab, in VASP, 2 runs (28 atoms): 111 to 280 s each on 32 vCPUs (AMD EPYC).", "r²SCAN relaxation of a slab, from a shake, in VASP (28 atoms): 769 s on 32 vCPUs (AMD EPYC).", "a search of a guest's sites on the learned potential PET-MAD (28 atoms): 67 s on 16 vCPUs (AMD EPYC).", "r²SCAN single point of the closed cell, in VASP, 3 runs (28 atoms): 97 to 370 s each on 32 vCPUs (AMD EPYC, Intel Xeon).", "r²SCAN single point of a slab, in VASP, 4 runs (28 atoms): 180 to 948 s each on 32 vCPUs (AMD EPYC).", "r²SCAN single point of a partly opened cut, in VASP, 13 runs (28 atoms): 197 to 427 s each on 32 vCPUs (AMD EPYC, Intel Xeon).", "PBEsol relaxation of the crystal, in VASP (1 atoms): 20 s on 16 vCPUs (AMD EPYC).", "PBEsol single point of the closed cell, in VASP, 2 runs (28 atoms): 91 to 165 s each on 32 vCPUs (AMD EPYC, Intel Xeon).", "PBEsol single point of a slab, in VASP, 4 runs (28 atoms): 73 to 456 s each on 32 vCPUs (AMD EPYC, Intel Xeon).", "PBEsol single point of a partly opened cut, in VASP, 2 runs (28 atoms): 100 to 168 s each on 32 vCPUs (AMD EPYC).", "RPBE relaxation of the crystal, in VASP (1 atoms): 23 s on 16 vCPUs (AMD EPYC).", "RPBE single point of the closed cell, in VASP, 2 runs (28 atoms): 101 to 124 s each on 32 vCPUs (AMD EPYC, Intel Xeon).", "RPBE single point of a slab, in VASP, 4 runs (28 atoms): 60 to 205 s each on 32 vCPUs (AMD EPYC).", "RPBE single point of a partly opened cut, in VASP, 2 runs (28 atoms): 137 to 161 s each on 32 vCPUs (AMD EPYC).", "r²SCAN+rVV10 single point of the closed cell, in VASP, 2 runs (28 atoms): 144 to 438 s each on 32 vCPUs (AMD EPYC, Intel Xeon).", "r²SCAN+rVV10 single point of a slab, in VASP, 4 runs (28 atoms): 183 to 373 s each on 32 vCPUs (AMD EPYC).", "r²SCAN+rVV10 single point of a partly opened cut, in VASP, 2 runs (28 atoms): 382 to 479 s each on 32 vCPUs (AMD EPYC).", "r²SCAN trial of moments, in VASP, 2 runs (28 atoms): 513 to 574 s each on 32 vCPUs (AMD EPYC, Intel Xeon).", "r²SCAN relaxation of the crystal with its guest, in VASP (28 atoms): 314 s on 32 vCPUs (AMD EPYC)."]}